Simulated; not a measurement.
{"material": "P-3m1 La₂O₃(0001) on Cmce BaB₂Se₆(001)", "family": "junctions of semiconductors and insulators", "design": {"substrate": "BaB2Se6", "film": "La2O3", "fit": 1}, "method": "One abrupt interface between two stoichiometric slabs in vacuum, at 0 K, with the film strained to the substrate. Indices are on the axes of each space group's standard setting. Each crystal was relaxed beforehand in r²SCAN+rVV10 in VASP. The learned potential PET-MAD ranked its faces and endings, and with D3 chose the arrangement, and but for magnetic metals and some other magnets set the film's thinning and inner displacements and each slab's far face, which DFT holds as they are. r²SCAN+rVV10 in our DFT code (PAW, 480 eV, dipole correction) relaxed up to 6 Å on each side of the interface, and the same atoms of each slab alone, for up to three pairs of endings. The values are those of the pair with the highest work of separation less the cost of its two cuts, which is the potential's less what the bare slabs gain in DFT. Band edges are those of the unstrained bulk crystals in HSE06, plus any spin–orbit shift from r²SCAN in VASP, lined up by the atoms' potentials in each slab's middle, and followed to the interface along any field there.", "check_against_measurements": {"summary": "The valence offsets were compared with published measurements on 103 pairs, whatever face was measured, and the conduction offsets on 40, many of them derived from measured gaps. They were 0.91 and 0.93 eV off (root mean square). Half of the valence offsets were within 0.38 eV, but 19 missed by over 1 eV, and the worst by 3.9 eV. Sorted afterwards, those with a face that is said to be made neutral by a partly filled plane, or with a warning of a field, did no better than predicting no change, and those with a gap of over 6 eV were about 1.2 eV off. The work and the dipole are unchecked. About a fifth of the library was added after this comparison: most of its magnets, ordered alloys and semimetals, every crystal of over 24 atoms, and those with Pr, Nd or a noble gas.", "properties": {"valence offset": {"bar": "missed, with a mean error in a change of 0.92 eV, against a bar of 0.35 and 1.76 for predicting no change", "least_change_taken_as_resolved": "0.95 eV"}, "conduction offset": {"bar": "missed, with a mean error in a change of 0.70 eV, against a bar of 0.35 and 1.42 for predicting no change", "least_change_taken_as_resolved": "0.95 eV"}}}, "warnings": ["Nothing tests how far the two crystals would react in time, or whether this interface could be grown. Other faces, endings or oxygen contents can give very different values."], "substrate": {"formula": "BaB2Se6", "space_group": "Cmce", "lattice_lengths_A": [11.283, 7.697, 10.299], "face": "(001)", "cells_in_the_ending": 1, "outer_planes_before_relaxing": "Se, Se₂ at 0.5 Å, BaB₂ at 1.4 Å, Se₂ at 2.4 Å", "on_the_relaxed_bare_face": "each element's outermost atom lies at a depth of 0.0 Å for Se, 1.4 Å for B and 1.7 Å for Ba", "hse06_gap_eV": 2.59, "r2scan_rvv10_gap_without_spin_orbit_coupling_eV": 1.95, "spin_orbit_coupling_included": true, "bare_ionisation_energy_eV": 6.03, "bare_electron_affinity_eV": 3.44}, "film": {"formula": "La2O3", "space_group": "P-3m1", "lattice_lengths_A": [3.924, 3.924, 6.077], "face": "(0001)", "cells_in_the_ending": 1, "outer_planes_before_relaxing": "O, La at 0.7 Å, O at 2.1 Å", "on_the_relaxed_bare_face": "each element's outermost atom lies at a depth of 0.0 Å for O and 0.6 Å for La", "note": "The lattice lengths are the unstrained crystal's, and the bare levels the strained film's.", "hse06_gap_eV": 5.27, "r2scan_rvv10_gap_without_spin_orbit_coupling_eV": 4.18, "spin_orbit_coupling_included": true, "bare_ionisation_energy_eV": 6.47, "bare_electron_affinity_eV": 1.19}, "fit": "10 cells of La₂O₃(0001) on 3 of BaB₂Se₆(001), with [1-100] along [1-10], in 130.3 Å² and 258 atoms; the film is strained by +1.2% and −3.5% in the plane and +1.7% along its normal", "values": {"valence_offset_eV": -1.16, "conduction_offset_eV": 1.53, "work_of_separation_J_per_m2": 0.43, "shortest_distance_across_A": 2.65, "interface_dipole_eV": -0.73, "alignment": "straddling (type I), with the lower conduction edge in BaB₂Se₆ and the higher valence edge in BaB₂Se₆"}, "standard_errors": {}, "definitions": {"valence_offset_eV": "The film's valence edge less the substrate's.", "conduction_offset_eV": "The film's conduction edge less the substrate's.", "work_of_separation_J_per_m2": "The energy to part the interface into two relaxed slabs, with the film still strained.", "shortest_distance_across_A": "The shortest distance between an atom of the substrate and one of the film.", "interface_dipole_eV": "How far joining raises the film's levels against the substrate's, from where a common vacuum level puts them."}, "search": ["the learned potential PET-MAD, with D3's dispersion, relaxed 32 placings, and has a work of separation of 0.53 J/m² for this one", "BaB₂Se₆ ends, before relaxing and in one cell of its face, in Se, Se₂ at 0.5 Å, BaB₂ at 1.4 Å, Se₂ at 2.4 Å", "La₂O₃ ends, before relaxing and in one cell of its face, in O, La at 0.7 Å, O at 2.1 Å"], "other_endings": [], "bonding": "shortest distance across 2.65 Å (O–Ba, the film's atom first); contacts within 1.17 times their covalent radii and 0.7 Å of both atoms' shortest: O–Ba 1.5 per nm² at 2.65–2.75 Å, La–Se 7.7 per nm² at 3.15–3.80 Å", "structure": {"cell_A": [[6.829, 0.0, 0.0], [0.646, 19.076, 0.0], [0.0, 0.0, 50.4]], "symbols": "Se Se Se Ba B B Se Se Se Se Se Se Ba B B Se Se Se Se Se Se Ba B B Se Se Se Se Se Se Ba B B Se Se Se Se Se Se Ba B B Se Se Se Se Se Se Ba B B Se Se Se Se Se Se Ba B B Se Se Se Se Se Se Ba B B Se Se Se Se Se Se Ba B B Se Se Se Se Se Se Ba B B Se Se Se Se Se Se Ba B B Se Se Se Se Se Se Ba B B Se Se Se O La O La O O La O La O O La O La O O La O La O O La O La O O La O La O O La O La O O La O La O O La O La O O La O La O O La O La O O La O La O O La O La O O La O La O O La O La O O La O La O O La O La O O La O La O O La O La O O La O La O O La O La O O La O La O O La O La O O La O La O O La O La O O La O La O O La O La O O La O La O O La O La O O La O La O", "substrate_atoms": 108, "positions_from_the_learned_potential_A": [[4.14, 3.94, 6.57], [3.72, 0.76, 6.94], [0.42, 3.17, 6.93], [6.81, 0.02, 8.31], [5.67, 3.95, 7.94], [3.57, 2.52, 7.94], [5.94, 5.74, 8.86], [1.8, 2.91, 8.86], [4.98, 2.71, 9.47], [2.93, 5.71, 11.7], [1.15, 2.51, 12.16], [6.57, 6.2, 12.16], [4.66, 3.18, 13.14], [1.43, 5.64, 13.14], [1.06, 0.72, 13.14], [1.34, 3.85, 14.11], [2.75, 0.15, 14.11], [6.39, 0.64, 14.57], [4.22, 3.82, 16.85], [3.51, 0.67, 17.31], [0.58, 3.33, 17.31], [0.0, 0.0, 18.29], [5.72, 3.9, 18.29], [3.6, 2.46, 18.29], [5.81, 5.69, 19.26], [1.91, 3.02, 19.26], [5.1, 2.54, 19.72], [3.06, 5.71, 22.14], [1.01, 2.57, 22.58], [6.73, 6.35, 22.56], [4.57, 3.36, 23.9], [1.52, 5.65, 23.54], [0.89, 0.76, 23.47], [1.25, 3.88, 24.54], [2.53, 0.09, 24.49], [6.18, 0.64, 24.83], [6.63, 10.3, 6.57], [6.21, 7.12, 6.94], [2.92, 9.53, 6.93], [2.47, 6.38, 8.31], [1.33, 10.31, 7.94], [6.06, 8.87, 7.94], [1.6, 12.1, 8.86], [4.29, 9.27, 8.86], [0.64, 9.07, 9.47], [5.42, 12.07, 11.7], [3.64, 8.86, 12.16], [2.23, 12.56, 12.16], [7.15, 9.54, 13.14], [3.92, 11.99, 13.14], [3.55, 7.08, 13.14], [3.84, 10.21, 14.11], [5.24, 6.51, 14.11], [2.05, 7.0, 14.57], [6.71, 10.18, 16.85], [6.0, 7.03, 17.31], [3.08, 9.69, 17.31], [2.49, 6.36, 18.29], [1.38, 10.26, 18.29], [6.09, 8.82, 18.29], [1.47, 12.04, 19.26], [4.4, 9.38, 19.26], [0.76, 8.89, 19.72], [5.34, 12.09, 21.96], [3.68, 8.88, 22.54], [2.06, 12.39, 22.46], [0.54, 9.58, 23.86], [3.84, 12.02, 23.38], [3.7, 7.13, 23.53], [3.98, 10.26, 24.45], [5.44, 6.67, 24.52], [2.26, 6.92, 24.97], [2.29, 16.66, 6.57], [1.87, 13.47, 6.94], [5.41, 15.89, 6.93], [4.96, 12.74, 8.31], [3.83, 16.67, 7.94], [1.72, 15.23, 7.94], [4.09, 18.46, 8.86], [6.78, 15.63, 8.86], [3.13, 15.42, 9.47], [1.09, 18.43, 11.7], [6.13, 15.22, 12.16], [4.72, 18.92, 12.16], [2.81, 15.9, 13.14], [6.42, 18.35, 13.14], [6.04, 13.44, 13.14], [6.33, 16.57, 14.11], [0.91, 12.87, 14.11], [4.54, 13.36, 14.57], [2.38, 16.54, 16.85], [1.67, 13.39, 17.31], [5.57, 16.05, 17.31], [4.98, 12.72, 18.29], [3.87, 16.62, 18.29], [1.76, 15.17, 18.29], [3.96, 18.4, 19.26], [6.89, 15.74, 19.26], [3.25, 15.25, 19.72], [0.87, 18.58, 21.96], [6.08, 15.27, 22.39], [4.48, 18.92, 22.51], [2.63, 15.92, 23.06], [6.22, 18.38, 23.4], [5.95, 13.49, 23.36], [6.24, 16.58, 24.37], [0.81, 12.98, 24.41], [4.36, 13.51, 24.68], [3.46, 5.36, 43.83], [4.57, 3.42, 43.17], [5.69, 5.4, 41.61], [3.37, 5.46, 40.09], [4.48, 3.51, 39.4], [3.36, 5.47, 37.63], [4.47, 3.52, 36.96], [5.65, 5.45, 35.43], [3.35, 5.48, 33.9], [4.46, 3.53, 33.23], [3.3, 5.57, 31.46], [4.44, 3.56, 30.77], [5.33, 5.35, 29.2], [3.27, 5.56, 27.7], [4.37, 3.62, 26.56], [3.34, 1.55, 43.83], [5.09, 18.68, 43.17], [5.56, 1.59, 41.61], [3.24, 1.64, 40.09], [5.0, 18.77, 39.4], [3.23, 1.66, 37.63], [4.99, 18.78, 36.96], [5.52, 1.64, 35.43], [3.22, 1.66, 33.9], [4.98, 18.79, 33.23], [3.2, 1.65, 31.48], [4.94, 18.79, 30.77], [5.37, 1.88, 29.16], [3.2, 1.83, 27.65], [4.91, 18.89, 27.31], [6.81, 3.46, 43.83], [1.09, 1.51, 43.17], [2.21, 3.5, 41.61], [6.72, 3.55, 40.09], [1.0, 1.6, 39.4], [6.71, 3.56, 37.63], [0.99, 1.62, 36.96], [2.17, 3.55, 35.43], [6.7, 3.57, 33.9], [0.98, 1.62, 33.23], [6.76, 3.6, 31.42], [1.01, 1.63, 30.76], [2.43, 3.64, 29.25], [6.49, 3.65, 27.65], [0.93, 1.75, 27.34], [3.85, 16.81, 43.83], [4.96, 14.86, 43.17], [6.08, 16.85, 41.61], [3.76, 16.9, 40.09], [4.87, 14.95, 39.4], [3.75, 16.92, 37.63], [4.86, 14.97, 36.96], [6.04, 16.9, 35.43], [3.74, 16.92, 33.9], [4.85, 14.98, 33.23], [3.76, 16.94, 31.49], [4.84, 14.99, 30.77], [6.13, 16.94, 29.34], [3.6, 17.05, 27.72], [4.74, 15.12, 27.26], [7.33, 18.72, 43.83], [1.61, 16.77, 43.17], [2.73, 18.76, 41.61], [7.24, 18.81, 40.09], [1.52, 16.86, 39.4], [7.23, 18.82, 37.63], [1.51, 16.88, 36.96], [2.69, 18.81, 35.43], [7.22, 18.83, 33.9], [1.5, 16.88, 33.23], [7.18, 18.91, 31.44], [1.48, 16.89, 30.79], [2.59, 18.75, 29.35], [7.17, 18.91, 27.84], [1.41, 17.01, 27.01], [3.72, 13.0, 43.83], [4.83, 11.05, 43.17], [5.95, 13.03, 41.61], [3.63, 13.09, 40.09], [4.74, 11.14, 39.4], [3.62, 13.1, 37.63], [4.73, 11.15, 36.96], [5.91, 13.08, 35.43], [3.61, 13.11, 33.9], [4.72, 11.16, 33.23], [3.58, 13.09, 31.42], [4.74, 11.16, 30.77], [5.81, 13.11, 29.35], [3.53, 13.25, 27.82], [4.53, 11.22, 27.32], [7.2, 14.9, 43.83], [1.48, 12.96, 43.17], [2.6, 14.94, 41.61], [7.11, 15.0, 40.09], [1.39, 13.05, 39.4], [7.1, 15.01, 37.63], [1.38, 13.06, 36.96], [2.56, 14.99, 35.43], [7.09, 15.02, 33.9], [1.37, 13.07, 33.23], [7.07, 15.0, 31.49], [1.32, 13.08, 30.77], [2.52, 15.13, 29.31], [7.0, 15.2, 27.71], [1.28, 13.23, 27.31], [3.59, 9.18, 43.83], [4.7, 7.23, 43.17], [5.82, 9.22, 41.61], [3.5, 9.27, 40.09], [4.61, 7.32, 39.4], [3.49, 9.29, 37.63], [4.6, 7.34, 36.96], [5.78, 9.27, 35.43], [3.48, 9.29, 33.9], [4.59, 7.35, 33.23], [3.52, 9.29, 31.44], [4.6, 7.36, 30.74], [6.01, 9.33, 29.29], [3.15, 9.41, 27.55], [4.47, 7.53, 27.25], [7.07, 11.09, 43.83], [1.35, 9.14, 43.17], [2.47, 11.13, 41.61], [6.98, 11.18, 40.09], [1.26, 9.23, 39.4], [6.97, 11.19, 37.63], [1.25, 9.25, 36.96], [2.43, 11.18, 35.43], [6.96, 11.2, 33.9], [1.24, 9.25, 33.23], [6.93, 11.24, 31.5], [1.22, 9.27, 30.76], [2.15, 11.05, 29.2], [6.82, 11.34, 27.76], [0.9, 9.5, 26.57], [6.94, 7.27, 43.83], [1.22, 5.33, 43.17], [2.34, 7.31, 41.61], [6.85, 7.37, 40.09], [1.13, 5.42, 39.4], [6.84, 7.38, 37.63], [1.12, 5.43, 36.96], [2.3, 7.36, 35.43], [6.83, 7.39, 33.9], [1.11, 5.44, 33.23], [6.8, 7.33, 31.44], [1.12, 5.44, 30.74], [2.14, 7.6, 29.1], [6.73, 7.59, 27.64], [0.93, 5.52, 27.39]], "relaxed_positions_A": [[4.14, 3.94, 6.57], [3.72, 0.76, 6.94], [0.42, 3.17, 6.93], [6.81, 0.02, 8.31], [5.67, 3.95, 7.94], [3.57, 2.52, 7.94], [5.94, 5.74, 8.86], [1.8, 2.91, 8.86], [4.98, 2.71, 9.47], [2.93, 5.71, 11.7], [1.15, 2.51, 12.16], [6.57, 6.2, 12.16], [4.66, 3.18, 13.14], [1.43, 5.64, 13.14], [1.06, 0.72, 13.14], [1.34, 3.85, 14.11], [2.75, 0.15, 14.11], [6.39, 0.64, 14.57], [4.22, 3.82, 16.85], [3.51, 0.67, 17.31], [0.58, 3.33, 17.31], [0.0, 0.0, 18.29], [5.72, 3.9, 18.29], [3.6, 2.46, 18.29], [5.81, 5.69, 19.26], [1.91, 3.02, 19.26], [5.1, 2.54, 19.72], [3.08, 5.69, 22.15], [1.02, 2.58, 22.56], [6.74, 6.35, 22.54], [4.55, 3.39, 23.98], [1.53, 5.65, 23.53], [0.89, 0.77, 23.45], [1.23, 3.88, 24.54], [2.53, 0.11, 24.46], [6.18, 0.65, 24.8], [6.63, 10.3, 6.57], [6.21, 7.12, 6.94], [2.92, 9.53, 6.93], [2.47, 6.38, 8.31], [1.33, 10.31, 7.94], [6.06, 8.87, 7.94], [1.6, 12.1, 8.86], [4.29, 9.27, 8.86], [0.64, 9.07, 9.47], [5.42, 12.07, 11.7], [3.64, 8.86, 12.16], [2.23, 12.56, 12.16], [7.15, 9.54, 13.14], [3.92, 11.99, 13.14], [3.55, 7.08, 13.14], [3.84, 10.21, 14.11], [5.24, 6.51, 14.11], [2.05, 7.0, 14.57], [6.71, 10.18, 16.85], [6.0, 7.03, 17.31], [3.08, 9.69, 17.31], [2.49, 6.36, 18.29], [1.38, 10.26, 18.29], [6.09, 8.82, 18.29], [1.47, 12.04, 19.26], [4.4, 9.38, 19.26], [0.76, 8.89, 19.72], [5.41, 12.05, 21.96], [3.71, 8.88, 22.54], [2.13, 12.4, 22.43], [0.57, 9.58, 23.89], [3.89, 12.02, 23.37], [3.72, 7.12, 23.52], [4.01, 10.26, 24.45], [5.47, 6.69, 24.52], [2.26, 6.93, 24.95], [2.29, 16.66, 6.57], [1.87, 13.47, 6.94], [5.41, 15.89, 6.93], [4.96, 12.74, 8.31], [3.83, 16.67, 7.94], [1.72, 15.23, 7.94], [4.09, 18.46, 8.86], [6.78, 15.63, 8.86], [3.13, 15.42, 9.47], [1.09, 18.43, 11.7], [6.13, 15.22, 12.16], [4.72, 18.92, 12.16], [2.81, 15.9, 13.14], [6.42, 18.35, 13.14], [6.04, 13.44, 13.14], [6.33, 16.57, 14.11], [0.91, 12.87, 14.11], [4.54, 13.36, 14.57], [2.38, 16.54, 16.85], [1.67, 13.39, 17.31], [5.57, 16.05, 17.31], [4.98, 12.72, 18.29], [3.87, 16.62, 18.29], [1.76, 15.17, 18.29], [3.96, 18.4, 19.26], [6.89, 15.74, 19.26], [3.25, 15.25, 19.72], [0.89, 18.55, 21.95], [6.11, 15.28, 22.37], [4.48, 18.92, 22.48], [2.66, 15.94, 23.09], [6.22, 18.38, 23.37], [6.0, 13.48, 23.32], [6.24, 16.59, 24.34], [0.87, 12.98, 24.38], [4.41, 13.51, 24.66], [3.45, 5.39, 43.84], [4.56, 3.44, 43.19], [5.68, 5.42, 41.63], [3.36, 5.48, 40.11], [4.47, 3.53, 39.42], [3.35, 5.49, 37.65], [4.46, 3.54, 36.97], [5.64, 5.48, 35.45], [3.34, 5.5, 33.92], [4.45, 3.55, 33.24], [3.29, 5.58, 31.45], [4.42, 3.59, 30.79], [5.38, 5.39, 29.2], [3.26, 5.56, 27.7], [4.37, 3.62, 26.61], [3.32, 1.57, 43.84], [5.08, 18.7, 43.19], [5.55, 1.61, 41.63], [3.23, 1.66, 40.11], [4.98, 18.79, 39.42], [3.22, 1.68, 37.65], [4.97, 18.8, 36.97], [5.51, 1.66, 35.45], [3.21, 1.68, 33.92], [4.96, 18.81, 33.24], [3.19, 1.68, 31.48], [4.93, 18.82, 30.78], [5.36, 1.86, 29.18], [3.19, 1.8, 27.7], [4.9, 18.88, 27.3], [6.8, 3.48, 43.84], [1.08, 1.53, 43.19], [2.2, 3.52, 41.63], [6.71, 3.57, 40.11], [0.99, 1.62, 39.42], [6.7, 3.58, 37.65], [0.98, 1.64, 36.97], [2.16, 3.57, 35.45], [6.69, 3.59, 33.92], [0.97, 1.64, 33.24], [6.73, 3.62, 31.41], [0.99, 1.66, 30.77], [2.36, 3.64, 29.26], [6.52, 3.65, 27.71], [0.93, 1.75, 27.34], [3.84, 16.83, 43.84], [4.95, 14.88, 43.19], [6.07, 16.87, 41.63], [3.75, 16.92, 40.11], [4.85, 14.97, 39.42], [3.73, 16.94, 37.65], [4.84, 14.99, 36.97], [6.03, 16.92, 35.45], [3.72, 16.94, 33.92], [4.84, 15.0, 33.24], [3.74, 16.96, 31.47], [4.83, 15.01, 30.78], [6.08, 16.96, 29.35], [3.62, 17.05, 27.8], [4.75, 15.12, 27.31], [7.32, 18.74, 43.84], [1.6, 16.79, 43.19], [2.72, 18.78, 41.63], [7.23, 18.83, 40.11], [1.5, 16.88, 39.42], [7.21, 18.84, 37.65], [1.49, 16.9, 36.97], [2.68, 18.83, 35.45], [7.2, 18.85, 33.92], [1.49, 16.9, 33.24], [7.18, 18.92, 31.44], [1.46, 16.92, 30.81], [2.61, 18.81, 29.35], [7.16, 18.91, 27.82], [1.43, 17.0, 27.07], [3.71, 13.02, 43.84], [4.82, 11.07, 43.19], [5.94, 13.06, 41.63], [3.62, 13.11, 40.11], [4.72, 11.16, 39.42], [3.6, 13.12, 37.65], [4.71, 11.17, 36.97], [5.9, 13.11, 35.45], [3.6, 13.13, 33.92], [4.71, 11.18, 33.24], [3.57, 13.11, 31.4], [4.72, 11.18, 30.77], [5.86, 13.14, 29.34], [3.52, 13.24, 27.83], [4.54, 11.23, 27.33], [7.19, 14.92, 43.84], [1.47, 12.98, 43.19], [2.59, 14.96, 41.63], [7.1, 15.02, 40.11], [1.37, 13.07, 39.42], [7.08, 15.03, 37.65], [1.36, 13.08, 36.97], [2.55, 15.01, 35.45], [7.07, 15.04, 33.92], [1.36, 13.09, 33.24], [7.06, 15.03, 31.49], [1.3, 13.1, 30.78], [2.45, 15.1, 29.31], [7.02, 15.17, 27.78], [1.28, 13.21, 27.26], [3.58, 9.2, 43.84], [4.69, 7.25, 43.19], [5.81, 9.24, 41.63], [3.49, 9.29, 40.11], [4.6, 7.34, 39.42], [3.48, 9.31, 37.65], [4.59, 7.36, 36.97], [5.77, 9.29, 35.45], [3.47, 9.31, 33.92], [4.58, 7.37, 33.24], [3.5, 9.31, 31.44], [4.58, 7.39, 30.75], [5.95, 9.32, 29.29], [3.18, 9.4, 27.59], [4.47, 7.52, 27.23], [7.06, 11.11, 43.84], [1.34, 9.16, 43.19], [2.46, 11.15, 41.63], [6.97, 11.2, 40.11], [1.25, 9.25, 39.42], [6.95, 11.21, 37.65], [1.24, 9.27, 36.97], [2.42, 11.2, 35.45], [6.94, 11.22, 33.92], [1.23, 9.27, 33.24], [6.92, 11.24, 31.49], [1.21, 9.29, 30.78], [2.18, 11.08, 29.2], [6.83, 11.33, 27.78], [0.92, 9.48, 26.62], [6.93, 7.29, 43.84], [1.21, 5.35, 43.19], [2.33, 7.33, 41.63], [6.84, 7.39, 40.11], [1.12, 5.44, 39.42], [6.83, 7.4, 37.65], [1.11, 5.45, 36.97], [2.29, 7.38, 35.45], [6.82, 7.41, 33.92], [1.1, 5.46, 33.24], [6.79, 7.36, 31.44], [1.1, 5.47, 30.74], [2.16, 7.59, 29.11], [6.72, 7.57, 27.67], [0.95, 5.52, 27.37]], "largest_force_eV_per_A": 0.018}, "run_times": ["structure search with the learned potential PET-MAD and D3 (258 atoms): 528 s on 16 vCPUs (AMD EPYC).", "r²SCAN+rVV10 potentials and edges of a bulk crystal in our DFT code, 2 runs (5 to 18 atoms): 6 to 7 s each on 16 vCPUs (AMD EPYC).", "HSE06 band edges of a bulk crystal in our DFT code, 2 runs (5 to 18 atoms): 7 to 23 s each on 16 vCPUs (AMD EPYC, Intel Xeon).", "r²SCAN+rVV10 relaxation of a slab in our DFT code (258 atoms): 2,933 s on 60 vCPUs (Intel Xeon).", "r²SCAN+rVV10 single point of a slab in our DFT code (258 atoms): 325 s on 60 vCPUs (AMD EPYC).", "r²SCAN+rVV10 relaxation of a slab in our DFT code, 2 runs (108 to 150 atoms): 124 to 206 s each on 16 vCPUs (AMD EPYC).", "r²SCAN+rVV10 single point of a slab in our DFT code, 2 runs (108 to 150 atoms): 72 to 127 s each on 16 vCPUs (Intel Xeon)."]}